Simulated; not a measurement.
{"formula": "LiZn5F12", "space_group": "Cmmm", "property": "Bader charges", "method": {"name": "r²SCAN, with Bader's analysis of the density", "program": "our DFT code", "known_error": "In our tests on over 100 crystals, our DFT code's and VASP's mean charges of an element differed by 0.01 e in the median, and by about 0.3 e at most, in perchlorates, where our DFT code's match a calculation with all the electrons."}, "notes": ["Sites are numbered by element in the order of the structure's list, and are given only where an element's atoms differ by 0.05 e or more.", "A Bader charge is not an oxidation state: in a salt it's usually smaller, and in an alloy it also counts how the atoms share the space.", "Our own script averages the atoms' charges, and gives any maximum of the density on a bond between two like atoms of a non-metal or metalloid to those atoms.", "Electrons between the atoms, as in an electride, count as an atom's unless the density has a maximum there.", "The remaining notes are on the crystal's structure and ground state.", "Without a U, r²SCAN can turn an insulating oxide or halide with moments into a metal.", "r²SCAN can give a metal moments that are too large, or that the real one lacks, and can choose the wrong order."], "caution": "The crystal's structure or ground state is in some doubt; see the notes after the results.", "values": {"mean_charges_e": {"Li": 0.93, "Zn": 1.59, "F": -0.74}, "charges_of_unlike_sites_e": {"Zn1": 1.56, "Zn2": 1.58, "Zn3": 1.61}, "mean_basin_volumes_Å3": {"Li": 3.0, "Zn": 8.2, "F": 13.0}}, "structure": {"cell": {"a": 6.53, "b": 6.624, "c": 9.279}, "sites": [["Li", "2a", 0, 0, 0], ["Zn", "2c", 0.5, 0, 0.5], ["Zn", "4k", 0, 0, 0.3276], ["Zn", "4l", 0, 0.5, 0.1606], ["F", "4h", 0.1938, 0, 0.5], ["F", "4i", 0, 0.3014, 0], ["F", "8n", 0, 0.3036, 0.3338], ["F", "8o", 0.2025, 0, 0.1714]], "relaxed_in": "r²SCAN", "starting_structure": "a guess, made by putting other elements into another crystal's structure, and relaxing or resizing it with learned potentials"}, "ground_state": {"method": "r²SCAN", "program": "our DFT code", "energy_above_hull_meV_per_atom": 0, "magnetic_order": "ferromagnetic", "kind_of_order_is_decided_in_this_method": false}, "notes_on_the_results": {"notes": ["The remaining notes are on the crystal's structure and ground state.", "The magnetic order is undecided, since a rougher run with opposed spins, which are slight within the atomic spheres, ended near or below parallel spins and wasn't followed up.", "The ground state's Fermi level lies about 0.2 eV below a gap of about 4.9 eV, with 1 hole between them for every 18 atoms."]}, "run_times": {"this_property": ["Our DFT code, r²SCAN single point with Bader charges (18 atoms, 432 k-points, spin-polarised): 25 s on 16 vCPUs (AMD EPYC)."]}}